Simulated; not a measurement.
{"property": "nucleation of a metal on a surface: a small cluster, flat against heaped", "metal": "Sb", "atoms": 5, "substrate": "4H-SiC(0001), with one H on each top Si atom", "series": ["Sb clusters on 4H-SiC(0001), with one H on each top Si atom, by the number of atoms", "Clusters of 5 atoms on 4H-SiC(0001), with one H on each top Si atom, by the metal", "Clusters of 5 Sb atoms, by the substrate"], "slab": "The slab was cut from the bulk crystal, with 4 bilayers and an H-capped back. The lowest bilayer and its H are held. Its cell has 120 atoms. It ends on a hexagonally stacked bilayer, which is one of this polytype's two sorts of terrace.", "method": "Plane-wave PAW DFT, with a dipole correction, a 2×2 k-mesh and 0.03 eV of Gaussian smearing, from which the energies are extrapolated to none. r²SCAN+rVV10 (cutoff 510 eV) chose the structures. PBEsol (510 eV) and rev-vdW-DF2 (510 eV) relaxed those again wherever they give a value, with no wider search. All are on r²SCAN+rVV10's lattice. In the DFT code each final energy had a search for lower electronic states with collinear spins, which doesn't try every magnetic order. There is no spin–orbit, zero-point or thermal term, and no vibrations were calculated. The free atom is in each method's lowest state, which needn't be the real atom's.", "search": "The learned potentials PET-MAD-S v1.6.0 and PET-OMat-S v1.0.0 (with D3) and a third one relaxed 502 random, grown and altered starts, and any that split or came within 4.3 Å of its periodic image was dropped. r²SCAN+rVV10 at 450 eV on a 1×1 k-mesh shifted off Γ began to relax 14 of their low structures, and went on with 7, of which 4 had the full settings. A potential also chose some of the relaxations' steps, but every structure here ends on DFT's own forces (at most 0.06 eV/Å, or 0.08 in the other relaxed methods).", "definitions": "A cluster is heaped if an atom sits on top of others, or stands over 1.2 Å above one and clearly further from the slab, so an upright one counts. Any other is called flat, and can be tilted, puckered or even three-dimensional. Either may be a saddle. One under which a bond of the slab has parted counts apart, as reacted. Reactions, alloying and defects weren't searched for. But for their difference, the energies are of the lower of flat and heaped, and a positive binding is a gain.", "known_errors": "This method missed our own marks against measurements. In r²SCAN+rVV10, dimers' binding on metals had a median error of 47% (0.09 eV; always guessing the measured median gives 34%), too strong in 6 of 14, with the right sign in 10 of 11 changes over 0.1 eV. Lone atoms' binding, nearly all on metals, had a median error of 26% (0.53 eV; always guessing the measured median gives 15%), too strong in 21 of 26, with the right sign in 48 of 62 changes over 0.1 eV. Whether the flat cluster of six is the lower gave the observed wetting in 50 of 59 pairs, and wrongly said 'wets' in 9 and 'does not wet' in 0, while guessing that metals alone are wetted gets 50. No nitride, silica or passivated face was among these. A search of twice the effort from another seed, on 25 random pairs of this sort, ended over 0.1 eV lower for 8 of 129 structures and as much higher for 1 (by at most 1.2 eV, or 11% of that one's binding against free atoms). It found 6 forms that the first hadn't, and missed 3. With a denser mesh (and a metal one layer thicker) or a wider sheet, the binding per atom of 12 clusters of four against free atoms moved by at most 0.09 eV (2%). Heaped less flat moved by at most 0.11 eV (10% of its mean size), but for one case whose new search missed the lowest heap, by 2.0 eV.", "doubts": ["Some of these results are doubtful; see the notes after them."], "energies_eV": {"heaped less flat, for the whole cluster (positive if flat is lower)": {"r²SCAN+rVV10": -0.98, "PBEsol": -1.08, "rev-vdW-DF2": -0.86}, "binding per atom, against lone adatoms": {"r²SCAN+rVV10": 2.08, "PBEsol": 2.43, "rev-vdW-DF2": 2.21}, "binding of the last atom, against a lone adatom": {"r²SCAN+rVV10": 1.48, "PBEsol": 1.77, "rev-vdW-DF2": 1.6}, "binding per atom, against free atoms": {"r²SCAN+rVV10": 2.22, "PBEsol": 2.49, "rev-vdW-DF2": 2.37}, "binding against two clusters, of 3 and 2 atoms": {"r²SCAN+rVV10": 2.47, "PBEsol": 2.62, "rev-vdW-DF2": 2.24}}, "agreement_on_the_sign": {"heaped less flat, for the whole cluster (positive if flat is lower)": "all 3 methods agree", "binding per atom, against lone adatoms": "all 3 methods agree"}, "structures_in_r²SCAN+rVV10": {"surface_cell_ang": [[10.65, 0.0], [-5.33, 9.22]], "flat": {"shape": "planar", "raised_atoms": 0, "distances_between_neighbours_ang": [2.67, 2.67, 2.73, 2.74, 2.81], "each_atom's_nearest_in_the_slab_ang": ["H 3.09", "H 3.07", "H 3.12", "H 3.22", "H 3.40"], "heights_over_the_clean_slab's_highest_atom_but_H_ang": [4.47, 4.53, 4.55, 4.39, 4.66], "largest_move_of_a_slab_atom_but_H_ang": 0.0, "bader_charge_e": 0.05, "atoms'_Hirshfeld_moments_muB": [0.4, 0.4, -0.2, -0.2, 0.5], "moment_of_the_cell_muB": 1.0, "highest_filled_and_lowest_empty_level_on_the_mesh_from_the_vacuum_eV": [-5.55, -4.99], "binding_within_the_cluster_lifted_off_and_frozen_eV": 9.49, "binding_of_that_frozen_cluster_to_the_slab_eV": 0.61, "distance_to_its_periodic_image_ang": 6.2, "atoms_from_its_middle_ang": ["Sb -1.60 1.67 -0.04", "Sb -2.03 -1.11 0.01", "Sb 0.35 -2.32 0.03", "Sb 1.04 2.10 -0.13", "Sb 2.24 -0.34 0.14"], "nearest_slab_atoms_ang": ["H -2.38 -1.37 -3.03", "H -2.38 1.70 -3.03", "H 0.28 -2.91 -3.04", "H 0.28 3.25 -3.04", "H 2.95 -1.37 -3.03", "H 2.95 1.70 -3.03", "H 0.28 0.16 -3.03"]}, "heaped": {"shape": "three-dimensional", "raised_atoms": 1, "distances_between_neighbours_ang": [2.8, 2.84, 2.84, 2.86, 2.86, 2.87, 2.87], "each_atom's_nearest_in_the_slab_ang": ["H 3.49", "H 3.19, H 3.23, H 3.37", "H 3.66", "H 5.41", "H 3.12, H 3.20, H 3.43"], "heights_over_the_clean_slab's_highest_atom_but_H_ang": [4.79, 4.22, 4.94, 6.79, 4.19], "largest_move_of_a_slab_atom_but_H_ang": 0.01, "bader_charge_e": 0.05, "atoms'_Hirshfeld_moments_muB": [0.0, 0.8, 0.0, 0.1, 0.1], "moment_of_the_cell_muB": 1.0, "highest_filled_and_lowest_empty_level_on_the_mesh_from_the_vacuum_eV": [-4.71, -3.45], "binding_within_the_cluster_lifted_off_and_frozen_eV": 10.58, "binding_of_that_frozen_cluster_to_the_slab_eV": 0.5, "distance_to_its_periodic_image_ang": 6.6, "atoms_from_its_middle_ang": ["Sb 1.47 -1.16 -0.20", "Sb -1.21 -1.89 -0.76", "Sb -1.70 0.81 -0.05", "Sb 0.49 0.65 1.81", "Sb 0.95 1.59 -0.80"], "nearest_slab_atoms_ang": ["H 2.48 1.33 -3.50", "H -2.86 -1.73 -3.49", "H -0.20 2.88 -3.49", "H -0.18 -3.28 -3.49", "H -0.19 -0.20 -3.49", "H 2.47 -1.74 -3.49"]}}, "lone_adatom": {"binding_against_the_free_atom_eV": {"r²SCAN+rVV10": 0.14, "PBEsol": 0.07, "rev-vdW-DF2": 0.16}, "in_r²SCAN+rVV10": {"each_atom's_nearest_in_the_slab_ang": ["H 3.32"], "heights_over_the_clean_slab's_highest_atom_but_H_ang": [4.3], "largest_move_of_a_slab_atom_but_H_ang": 0.0, "bader_charge_e": 0.02, "atoms'_Hirshfeld_moments_muB": [2.8], "moment_of_the_cell_muB": 3.0, "highest_filled_and_lowest_empty_level_on_the_mesh_from_the_vacuum_eV": [-5.68, -3.35]}}, "free_atom's_unpaired_electrons": {"r²SCAN+rVV10": 3.0, "PBEsol": 3.0, "rev-vdW-DF2": 3.0, "HSE06+D3(BJ)": 3.0}, "clean_slab_in_r²SCAN+rVV10": {"band_edges_from_the_vacuum_on_a_3x3_mesh_through_Gamma_eV": [-6.13, -3.29]}, "other_runs": "Those of the lone adatom, the clean slab and the other references are in this pair's record of two atoms, and each smaller cluster's in its own.", "notes_on_the_results": {"doubts": ["With 1 Sb a reacted structure lies lower in r²SCAN+rVV10, so the intact ones that the energies use are only metastable."]}, "run_times": ["relaxations with a learned potential, and not DFT, 5 runs (125 atoms): 1 to 26 s each on one shared H100.", "search for a cluster's structures on the learned potential PET-MAD-S v1.6.0 (125 atoms): 971 s on 8 vCPUs (AMD EPYC).", "search for a cluster's structures on the learned potential PET-OMat-S v1.0.0 (125 atoms): 709 s on 8 vCPUs (AMD EPYC).", "r²SCAN+rVV10 points of a first look at a cluster, in the DFT code, 4 runs (125 atoms): 11 to 14 s each on one H100.", "r²SCAN+rVV10 points of a first look at a cluster (first steps chosen on PET-MAD-S v1.6.0, corrected to them), in the DFT code, 3 runs (125 atoms): 19 to 25 s each on one H100.", "r²SCAN+rVV10 points of a first look at a cluster (first steps chosen on PET-OMat-S v1.0.0, corrected to them), in the DFT code, 7 runs (125 atoms): 17 to 38 s each on one H100.", "r²SCAN+rVV10 points that relax a cluster (first steps chosen on PET-OMat-S v1.0.0, corrected to them), in the DFT code, 2 runs (125 atoms): 16 to 20 s each on one H100.", "r²SCAN+rVV10 points that relax a cluster, in the DFT code, 2 runs (125 atoms): 9 to 10 s each on one H100.", "r²SCAN+rVV10 points that relax a cluster, with the search for lower states (first steps chosen on PET-OMat-S v1.0.0, corrected to them), in the DFT code, 3 runs (125 atoms): 27 to 29 s each on one H100.", "r²SCAN+rVV10 points that relax a cluster, with the search for lower states, in the DFT code (125 atoms): 21 s on one H100.", "PBEsol points that relax a cluster, with the search for lower states (first steps chosen on PET-OMat-S v1.0.0, corrected to them), in the DFT code, 2 runs (125 atoms): 29 to 39 s each on one H100.", "rev-vdW-DF2 points that relax a cluster, with the search for lower states (first steps chosen on PET-OMat-S v1.0.0, corrected to them), in the DFT code, 2 runs (125 atoms): 23 to 25 s each on one H100.", "r²SCAN+rVV10 single points of a cluster lifted off its slab, with the search for lower states, in the DFT code, 2 runs (5 atoms): 16 to 19 s each on one H100."]}